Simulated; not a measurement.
{"formula": "Ca6Rh5O15", "space_group": "R32", "property": "Bader charges", "method": {"name": "r²SCAN, with Bader's analysis of the density", "program": "our DFT code", "known_error": "In our tests on over 100 crystals, our DFT code's and VASP's mean charges of an element differed by 0.01 e in the median, and by about 0.3 e at most, in perchlorates, where our DFT code's match a calculation with all the electrons."}, "notes": ["Sites are numbered by element in the order of the structure's list, and are given only where an element's atoms differ by 0.05 e or more.", "A Bader charge is not an oxidation state: in a salt it's usually smaller, and in an alloy it also counts how the atoms share the space.", "Our own script averages the atoms' charges, and gives any maximum of the density on a bond between two like atoms of a non-metal or metalloid to those atoms.", "The remaining notes are on the crystal's structure and ground state.", "r²SCAN can choose the wrong magnetic order, or give one to a crystal that really has none."], "caution": "The crystal's structure or ground state is in some doubt; see the notes after the results.", "structure": {"cell": {"a": 9.256, "c": 13.039}, "sites": [["Ca", "9d", 0.6494, 0, 0], ["Ca", "9e", 0.3109, 0, 0.5], ["Rh", "3a", 0, 0, 0], ["Rh", "6c", 0, 0, 0.2021], ["Rh", "6c", 0, 0, 0.3983], ["O", "9e", 0.8344, 0, 0.5], ["O", "18f", 0.0271, 0.1841, 0.7], ["O", "18f", 0.0613, 0.8767, 0.1018]], "relaxed_in": "r²SCAN", "starting_structure": "a guess, made by putting other elements into another crystal's structure, and relaxing or resizing it with learned potentials"}, "values": {"mean_charges_e": {"Ca": 1.62, "Rh": 1.39, "O": -1.11}, "charges_of_unlike_sites_e": {"Rh1": 1.49, "Rh2": 1.43, "Rh3": 1.3, "O1": -1.12, "O2": -1.14, "O3": -1.08}, "mean_basin_volumes_Å3": {"Ca": 12.0, "Rh": 11.3, "O": 12.9}}, "ground_state": {"method": "r²SCAN", "program": "our DFT code", "energy_above_hull_meV_per_atom": 79, "magnetic_order": "antiferromagnetic", "kind_of_order_is_decided_in_this_method": false}, "notes_on_the_results": {"notes": ["The remaining notes are on the crystal's structure and ground state.", "The magnetic order is undecided, since the states that were compared may fill their orbitals differently.", "In its magnetic order, a distortion strains the crystal by up to 0.3% and shifts atoms by up to 0.03 Å, which is averaged out in the structure that is given.", "Without a U, the gap in r²SCAN of a compound with moments on an open d shell can be several times too narrow.", "The ground state leaves out spin–orbit coupling, which is strong on Rh, and can change or remove the moments, and with them the order and any gap."]}, "run_times": {"this_property": ["Our DFT code, r²SCAN single point with Bader charges (52 atoms, 200 k-points, spin-polarised): 14 min on 16 vCPUs (Intel Xeon)."]}}